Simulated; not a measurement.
{"material": "P6/mmm La₁₀Si₈O₃(10-10) on C2/c SrGa₄O₇(100)", "family": "metals on semiconductors and insulators", "design": {"substrate": "SrGa4O7", "film": "La10Si8O3", "fit": 1}, "method": "One abrupt interface between two stoichiometric slabs in vacuum, at 0 K, with the film strained to the substrate. Indices are on the axes of each space group's standard setting. Each crystal was relaxed beforehand in r²SCAN+rVV10 in VASP. The learned potential PET-MAD ranked its faces and endings, and with D3 chose the arrangement, and but for magnetic metals and some other magnets set the film's thinning and inner displacements and each slab's far face, which DFT holds as they are. r²SCAN+rVV10 in our DFT code (PAW, 480 eV, dipole correction) relaxed up to 6 Å on each side of the interface, and the same atoms of each slab alone, for up to three pairs of endings. The values are those of the pair with the highest work of separation less the cost of its two cuts, which is the potential's less what the bare slabs gain in DFT. Band edges are those of the unstrained bulk crystals in HSE06, plus any spin–orbit shift from r²SCAN in VASP, lined up by the atoms' potentials in each slab's middle, and followed to the interface along any field there.", "check_against_measurements": {"summary": "The barriers were compared with published measurements on 249 pairs, whatever face was measured and with a pair's two barriers related by its measured gap, and were 0.45 eV off for electrons and 0.53 for holes (root mean square), with the largest misses on wide gaps. Their differences between two substrates under one metal beat predicting none, though for electrons only narrowly without the gaps of over 5 eV, but those between two metals on one substrate didn't: they were 0.44 eV off against 0.38, though 70% of those measured at 0.2 eV or more had the right sign. The works were compared with those of 62 pairs, mostly from liquid drops on ceramics or glass and then raised by 28% (the median by which the solid metals' calculated surface energies exceed their liquids' measured surface tensions), and were 0.76 J/m² too high on average, most of all on nitrides, SiC and diamond, and their differences were worse than predicting none (1.04 against 0.54 J/m²). The dipole is unchecked. Where two metals' barriers were calculated to differ by 0.65 eV or more, the measured difference was typically a third of that, so a ranking of metals is the calculation's, and may not hold in real contacts. The 25 electron barriers that were calculated at 0.6 eV or less, with 1.5 eV or more for holes, were 0.5 eV too low on average. About a fifth of the library was added after this comparison: most of its magnets, ordered alloys and semimetals, every crystal of over 24 atoms, and those with Pr, Nd or a noble gas. Eleven electron barriers with those metals, seven of them Cr's, were then 0.77 eV off, or 0.43 without Cr on BN, which was 2.2 eV too low. Three more were stopped unfinished.", "properties": {"electron barrier": {"bar": "missed, with an error in a change of substrate of 0.63 eV, against a bar of 0.40 and 1.31 for predicting no change", "least_change_taken_as_resolved": "0.65 eV"}, "hole barrier": {"bar": "missed, with an error in a change of substrate of 0.80 eV, against a bar of 0.40 and 1.71 for predicting no change", "least_change_taken_as_resolved": "0.8 eV"}}, "failed": {"a barrier's change between two metals on one substrate": "an error of 0.44 eV, against a bar of 0.40 and 0.38 for predicting no change", "work of separation": "an error in a change of 1.04 J/m², against a bar of 0.45 and 0.54 for predicting no change"}}, "known_limit": "Against measurements of liquid metals on crystals with a gap, this method's works of separation did worse than predicting no change. They are those of ideal, clean faces, and can be many times the measured ones, above all on diamond, SiC and nitrides.", "warnings": ["Nothing tests how far the two crystals would react in time, or whether this interface could be grown. Other faces, endings or oxygen contents can give very different values."], "caution": "Some of these results are doubtful; see the notes after them.", "substrate": {"formula": "SrGa4O7", "space_group": "C2/c", "lattice_lengths_A": [13.459, 9.214, 5.705], "face": "(100)", "cells_in_the_ending": 1, "outer_planes_before_relaxing": "Ga₂O₄, Ga₂O₂ at 0.8 Å, Ga₂O₂ at 2.7 Å", "on_the_relaxed_bare_face": "each element's outermost atom lies at a depth of 0.0 Å for O, 0.4 Å for Ga and 4.9 Å for Sr", "hse06_gap_eV": 4.37, "r2scan_rvv10_gap_without_spin_orbit_coupling_eV": 3.16, "spin_orbit_coupling_included": true, "bare_ionisation_energy_eV": 8.58, "bare_electron_affinity_eV": 4.2}, "film": {"formula": "La10Si8O3", "space_group": "P6/mmm", "lattice_lengths_A": [10.943, 10.943, 4.663], "face": "(10-10)", "cells_in_the_ending": 1, "outer_planes_before_relaxing": "LaO, La at 0.8 Å, Si at 1.6 Å, La₂Si₂ at 2.7 Å (the cut goes through a plane of La₂O₂, and leaves it partly filled, with LaO)", "on_the_relaxed_bare_face": "each element's outermost atom lies at a depth of 0.0 Å for La, 0.3 Å for O and 1.7 Å for Si", "note": "The lattice lengths are the unstrained crystal's, and the bare levels the strained film's.", "bare_work_function_eV": 2.46}, "fit": "2 cells of La₁₀Si₈O₃(10-10) on 2 of SrGa₄O₇(100), with [0001] along [010], in 105.1 Å² and 228 atoms; the film is strained by +4.3% and −1.2% in the plane and −0.7% along its normal", "values": {"electron_barrier_eV": 0.56, "hole_barrier_eV": 3.81, "work_of_separation_J_per_m2": 2.59, "shortest_distance_across_A": 1.85, "interface_dipole_eV": -2.3}, "standard_errors": {}, "definitions": {"electron_barrier_eV": "The substrate's conduction edge less the Fermi level.", "hole_barrier_eV": "The Fermi level less the substrate's valence edge.", "work_of_separation_J_per_m2": "The energy to part the interface into two relaxed slabs, with the film still strained.", "shortest_distance_across_A": "The shortest distance between an atom of the substrate and one of the film.", "interface_dipole_eV": "How far joining raises the film's levels against the substrate's, from where a common vacuum level puts them."}, "search": ["the learned potential PET-MAD, with D3's dispersion, relaxed 120 placings of 9 pairs of endings, and has a work of separation of 2.68 J/m² for this one", "SrGa₄O₇ ends, before relaxing and in one cell of its face, in Ga₂O₄, Ga₂O₂ at 0.8 Å, Ga₂O₂ at 2.7 Å", "La₁₀Si₈O₃ ends, before relaxing and in one cell of its face, in LaO, La at 0.8 Å, Si at 1.6 Å, La₂Si₂ at 2.7 Å (the cut goes through a plane of La₂O₂, and leaves it partly filled, with LaO)"], "other_endings": ["in the same DFT with La₁₀Si₈O₃ ending in La₂Si₂, Si at 1.2 Å, La at 2.0 Å, La₂O₂ at 2.7 Å, which ranks 0.11 J/m² behind: electron barrier 0.49 eV, hole barrier 3.89 eV, dipole −1.68 eV and work of separation 2.55 J/m², with a bare work function of 3.01 eV for La₁₀Si₈O₃ and Si–O nearest across (its joined cell's furthest atom, of La, moved 1.63 Å; less sure, for charge in r²SCAN's own bands, a rearranged joined cell, the start of a reaction or of mixing and a slab that may have changed form)", "in the same DFT with La₁₀Si₈O₃ ending in La₂Si₂O, La₂Si₂ at 2.0 Å, which ranks 0.78 J/m² behind: electron barrier 0.27 eV, hole barrier 4.10 eV, dipole −1.48 eV and work of separation 1.88 J/m², with a bare work function of 3.00 eV for La₁₀Si₈O₃ and Si–O nearest across (its joined cell's furthest atom, of Ga, moved 1.20 Å; less sure, for charge in r²SCAN's own bands, a rearranged joined cell and a slab that may have changed form)"], "bonding": "shortest distance across 1.85 Å (O–Ga, the film's atom first); contacts within 1.17 times their covalent radii and 0.7 Å of both atoms' shortest: O–Ga 1.0 per nm² at 1.85 Å, La–O 13.3 per nm² at 2.24–2.82 Å, Si–Ga 1.9 per nm² at 2.36–2.51 Å, La–Ga 1.9 per nm² at 3.11–3.32 Å", "structure": {"cell_A": [[0.0, 9.214, 0.0], [-11.411, 0.0, 0.0], [0.0, 0.0, 51.2]], "symbols": "Sr Sr O O O O Ga Ga O O Ga Ga O O O O Ga Ga O O Ga Ga O O Sr Sr O O O O Ga Ga O O Ga Ga O O O O Ga Ga O O Ga Ga O O Sr Sr O O O O Ga Ga O O Ga Ga O O O O Ga Ga O O Ga Ga O O Sr Sr O O O O Ga Ga O O Ga Ga O O O O Ga Ga O O Ga Ga O O Sr Sr O O O O Ga Ga O O Ga Ga O O O O Ga Ga O O Ga Ga O O Sr Sr O O O O Ga Ga O O Ga Ga O O O O Ga Ga O O Ga Ga O O La O La Si Si Si La La La La Si Si O La La Si Si Si La La La O O La Si Si Si La La La La Si Si O La La Si Si Si La La O La O La Si Si Si La La La La Si Si O La La Si Si Si La La La O O La Si Si Si La La La La Si Si O La La Si Si Si La La O", "substrate_atoms": 144, "positions_from_the_learned_potential_A": [[-0.5, 7.0, 7.09], [-3.36, 2.21, 7.09], [-1.71, 9.19, 6.76], [-4.56, 0.02, 6.76], [-5.14, 5.06, 8.01], [-2.29, 4.14, 8.02], [-3.19, 8.66, 7.86], [-0.34, 0.55, 7.86], [-2.78, 6.91, 8.04], [-11.34, 2.3, 8.05], [-3.47, 5.38, 8.71], [-0.62, 3.83, 8.72], [-5.53, 8.38, 9.0], [-2.67, 0.83, 9.0], [-3.69, 5.16, 10.54], [-0.83, 4.06, 10.54], [-5.41, 8.4, 10.83], [-2.56, 0.81, 10.83], [-0.33, 6.83, 11.53], [-3.18, 2.38, 11.53], [-5.35, 5.19, 11.48], [-2.49, 4.03, 11.47], [-3.74, 8.78, 11.51], [-0.89, 0.44, 11.51], [-5.07, 1.73, 13.02], [-2.22, 7.49, 13.02], [-5.07, 4.28, 13.02], [-2.22, 4.94, 13.02], [-3.55, 0.44, 14.52], [-0.69, 8.78, 14.52], [-1.82, 4.05, 14.56], [-4.67, 5.16, 14.56], [-1.17, 2.37, 14.58], [-4.03, 6.84, 14.58], [-1.89, 0.81, 15.2], [-4.74, 8.4, 15.2], [-3.49, 4.02, 15.46], [-0.63, 5.2, 15.46], [-1.98, 0.59, 17.05], [-4.83, 8.62, 17.05], [-3.58, 3.79, 17.31], [-0.73, 5.42, 17.31], [-4.29, 2.24, 17.93], [-1.44, 6.98, 17.93], [-3.65, 0.56, 17.95], [-0.79, 8.66, 17.95], [-1.92, 4.17, 17.99], [-4.77, 5.04, 17.99], [-3.25, 6.34, 19.49], [-0.4, 2.88, 19.49], [-3.25, 8.88, 19.49], [-0.4, 0.33, 19.49], [-1.69, 5.09, 21.09], [-4.57, 4.23, 21.05], [-5.66, 8.64, 20.99], [-2.82, 0.61, 20.98], [-5.04, 6.98, 21.1], [-2.19, 2.28, 21.13], [-0.04, 5.42, 21.8], [-2.91, 3.86, 21.72], [-1.73, 8.68, 22.02], [-4.45, 0.52, 21.92], [-11.27, 5.22, 23.68], [-2.94, 4.03, 23.57], [-2.0, 8.69, 23.85], [-4.56, 1.16, 23.61], [-2.8, 7.88, 25.35], [-5.41, 2.75, 23.68], [-2.24, 6.07, 26.29], [-4.53, 4.24, 24.63], [-0.19, 8.62, 24.35], [-2.85, 1.12, 24.37], [-6.2, 7.0, 7.09], [-9.07, 2.21, 7.09], [-7.41, 9.19, 6.76], [-10.27, 0.02, 6.76], [-10.84, 5.06, 8.01], [-7.99, 4.14, 8.02], [-8.89, 8.66, 7.86], [-6.05, 0.55, 7.86], [-8.49, 6.91, 8.04], [-5.64, 2.3, 8.05], [-9.18, 5.38, 8.71], [-6.33, 3.83, 8.72], [-11.24, 8.38, 9.0], [-8.38, 0.83, 9.0], [-9.39, 5.16, 10.54], [-6.54, 4.06, 10.54], [-11.11, 8.4, 10.83], [-8.26, 0.81, 10.83], [-6.04, 6.83, 11.53], [-8.89, 2.38, 11.53], [-11.05, 5.19, 11.48], [-8.2, 4.03, 11.47], [-9.45, 8.78, 11.51], [-6.6, 0.44, 11.51], [-10.78, 1.73, 13.02], [-7.92, 7.49, 13.02], [-10.78, 4.28, 13.02], [-7.92, 4.94, 13.02], [-9.25, 0.44, 14.52], [-6.4, 8.78, 14.52], [-7.53, 4.05, 14.56], [-10.38, 5.16, 14.56], [-6.88, 2.37, 14.58], [-9.73, 6.84, 14.58], [-7.59, 0.81, 15.2], [-10.44, 8.4, 15.2], [-9.19, 4.02, 15.46], [-6.34, 5.2, 15.46], [-7.69, 0.59, 17.05], [-10.54, 8.62, 17.05], [-9.29, 3.79, 17.31], [-6.43, 5.42, 17.31], [-10.0, 2.24, 17.93], [-7.15, 6.98, 17.93], [-9.35, 0.56, 17.95], [-6.5, 8.66, 17.95], [-7.63, 4.17, 17.99], [-10.48, 5.04, 17.99], [-8.95, 6.34, 19.49], [-6.1, 2.88, 19.49], [-8.95, 8.88, 19.49], [-6.1, 0.33, 19.49], [-7.38, 5.08, 21.07], [-10.28, 4.19, 21.04], [-0.05, 8.63, 21.05], [-8.57, 0.57, 21.01], [-10.75, 6.99, 21.2], [-7.93, 2.24, 20.95], [-5.74, 5.45, 21.8], [-8.59, 3.8, 21.57], [-7.29, 8.76, 21.95], [-10.25, 0.57, 21.93], [-5.59, 5.54, 23.69], [-8.6, 3.67, 23.41], [-7.36, 8.61, 23.77], [-10.4, 0.71, 23.75], [-7.95, 6.97, 24.24], [-11.14, 2.28, 24.37], [-6.57, 6.09, 25.21], [-10.19, 3.85, 24.24], [-5.8, 0.11, 24.6], [-8.64, 0.63, 24.29], [-3.57, 6.71, 44.44], [-4.2, 4.4, 44.3], [-6.49, 4.4, 43.72], [-1.13, 6.7, 42.8], [-5.61, 6.7, 41.95], [-8.06, 6.7, 42.1], [-10.44, 4.4, 42.09], [-3.23, 4.4, 41.72], [-6.86, 4.4, 39.92], [-1.12, 6.71, 39.78], [-4.42, 6.71, 39.86], [-9.33, 6.7, 39.99], [-1.56, 4.4, 39.75], [-3.35, 4.42, 37.93], [-10.41, 4.38, 37.86], [-8.1, 6.7, 37.84], [-5.67, 6.71, 37.86], [-1.19, 6.7, 36.74], [-6.78, 4.4, 35.94], [-9.66, 6.7, 35.15], [-3.96, 6.7, 35.21], [-9.95, 4.4, 35.22], [-4.27, 4.4, 35.22], [-1.06, 4.4, 34.45], [-6.89, 6.7, 33.65], [-11.37, 6.71, 32.53], [-2.4, 6.69, 32.54], [-4.77, 4.38, 32.49], [-8.99, 4.41, 32.42], [-1.21, 4.39, 30.41], [-6.84, 6.7, 30.43], [-10.15, 6.68, 30.44], [-3.71, 6.64, 30.55], [-7.0, 4.41, 31.0], [-9.17, 4.26, 28.15], [-4.61, 4.35, 27.95], [-2.48, 6.91, 28.59], [-0.11, 6.57, 28.46], [-6.81, 6.68, 27.46], [-1.74, 3.17, 25.22], [-10.05, 6.76, 25.31], [-9.6, 4.42, 25.9], [-3.57, 2.1, 44.44], [-4.2, 9.0, 44.3], [-6.49, 9.01, 43.72], [-1.13, 2.1, 42.8], [-5.61, 2.1, 41.95], [-8.06, 2.1, 42.1], [-10.44, 9.01, 42.09], [-3.23, 9.01, 41.72], [-6.86, 9.01, 39.92], [-1.12, 2.1, 39.78], [-4.42, 2.1, 39.86], [-9.33, 2.09, 39.99], [-1.56, 9.01, 39.75], [-3.35, 9.03, 37.93], [-10.41, 8.99, 37.86], [-8.1, 2.09, 37.84], [-5.67, 2.11, 37.86], [-1.19, 2.1, 36.74], [-6.78, 9.01, 35.94], [-9.66, 2.1, 35.15], [-3.96, 2.1, 35.21], [-9.95, 9.01, 35.22], [-4.27, 9.01, 35.22], [-1.06, 9.01, 34.45], [-6.89, 2.1, 33.65], [-11.37, 2.11, 32.53], [-2.4, 2.09, 32.54], [-4.77, 8.99, 32.49], [-8.99, 9.02, 32.42], [-1.2, 9.02, 30.5], [-6.79, 2.08, 30.55], [-10.16, 2.14, 30.47], [-3.63, 2.11, 30.45], [-7.15, 8.98, 30.95], [-8.97, 9.11, 28.38], [-4.7, 8.9, 26.78], [-2.42, 2.07, 28.35], [-0.05, 2.14, 28.48], [-6.65, 2.04, 27.69], [-0.89, 8.98, 26.76], [-7.3, 2.47, 24.89], [-10.04, 8.7, 26.54]], "relaxed_positions_A": [[-0.5, 7.0, 7.09], [-3.36, 2.21, 7.09], [-1.71, 9.19, 6.76], [-4.56, 0.02, 6.76], [-5.14, 5.06, 8.01], [-2.29, 4.14, 8.02], [-3.19, 8.66, 7.86], [-0.34, 0.55, 7.86], [-2.78, 6.91, 8.04], [-11.34, 2.3, 8.05], [-3.47, 5.38, 8.71], [-0.62, 3.83, 8.72], [-5.53, 8.38, 9.0], [-2.67, 0.83, 9.0], [-3.69, 5.16, 10.54], [-0.83, 4.06, 10.54], [-5.41, 8.4, 10.83], [-2.56, 0.81, 10.83], [-0.33, 6.83, 11.53], [-3.18, 2.38, 11.53], [-5.35, 5.19, 11.48], [-2.49, 4.03, 11.47], [-3.74, 8.78, 11.51], [-0.89, 0.44, 11.51], [-5.07, 1.73, 13.02], [-2.22, 7.49, 13.02], [-5.07, 4.28, 13.02], [-2.22, 4.94, 13.02], [-3.55, 0.44, 14.52], [-0.69, 8.78, 14.52], [-1.82, 4.05, 14.56], [-4.67, 5.16, 14.56], [-1.17, 2.37, 14.58], [-4.03, 6.84, 14.58], [-1.89, 0.81, 15.2], [-4.74, 8.4, 15.2], [-3.49, 4.02, 15.46], [-0.63, 5.2, 15.46], [-1.98, 0.59, 17.05], [-4.83, 8.62, 17.05], [-3.58, 3.79, 17.31], [-0.73, 5.42, 17.31], [-4.29, 2.24, 17.93], [-1.44, 6.98, 17.93], [-3.65, 0.56, 17.95], [-0.79, 8.66, 17.95], [-1.92, 4.17, 17.99], [-4.77, 5.04, 17.99], [-3.25, 6.34, 19.49], [-0.4, 2.88, 19.49], [-3.25, 8.88, 19.49], [-0.4, 0.33, 19.49], [-1.68, 5.07, 21.07], [-4.54, 4.24, 21.03], [-5.69, 8.65, 21.0], [-2.85, 0.62, 20.98], [-5.09, 6.98, 21.0], [-2.22, 2.29, 21.06], [-0.04, 5.42, 21.78], [-2.91, 3.85, 21.75], [-1.76, 8.66, 21.97], [-4.47, 0.52, 21.93], [-11.23, 5.23, 23.63], [-2.92, 4.0, 23.59], [-2.02, 8.7, 23.81], [-4.55, 1.17, 23.64], [-2.84, 7.88, 25.27], [-5.4, 2.77, 23.68], [-2.38, 6.12, 26.13], [-4.53, 4.28, 24.61], [-0.21, 8.6, 24.29], [-2.82, 1.13, 24.3], [-6.2, 7.0, 7.09], [-9.07, 2.21, 7.09], [-7.41, 9.19, 6.76], [-10.27, 0.02, 6.76], [-10.84, 5.06, 8.01], [-7.99, 4.14, 8.02], [-8.89, 8.66, 7.86], [-6.05, 0.55, 7.86], [-8.49, 6.91, 8.04], [-5.64, 2.3, 8.05], [-9.18, 5.38, 8.71], [-6.33, 3.83, 8.72], [-11.24, 8.38, 9.0], [-8.38, 0.83, 9.0], [-9.39, 5.16, 10.54], [-6.54, 4.06, 10.54], [-11.11, 8.4, 10.83], [-8.26, 0.81, 10.83], [-6.04, 6.83, 11.53], [-8.89, 2.38, 11.53], [-11.05, 5.19, 11.48], [-8.2, 4.03, 11.47], [-9.45, 8.78, 11.51], [-6.6, 0.44, 11.51], [-10.78, 1.73, 13.02], [-7.92, 7.49, 13.02], [-10.78, 4.28, 13.02], [-7.92, 4.94, 13.02], [-9.25, 0.44, 14.52], [-6.4, 8.78, 14.52], [-7.53, 4.05, 14.56], [-10.38, 5.16, 14.56], [-6.88, 2.37, 14.58], [-9.73, 6.84, 14.58], [-7.59, 0.81, 15.2], [-10.44, 8.4, 15.2], [-9.19, 4.02, 15.46], [-6.34, 5.2, 15.46], [-7.69, 0.59, 17.05], [-10.54, 8.62, 17.05], [-9.29, 3.79, 17.31], [-6.43, 5.42, 17.31], [-10.0, 2.24, 17.93], [-7.15, 6.98, 17.93], [-9.35, 0.56, 17.95], [-6.5, 8.66, 17.95], [-7.63, 4.17, 17.99], [-10.48, 5.04, 17.99], [-8.95, 6.34, 19.49], [-6.1, 2.88, 19.49], [-8.95, 8.88, 19.49], [-6.1, 0.33, 19.49], [-7.36, 5.05, 21.01], [-10.27, 4.22, 20.98], [-0.06, 8.64, 21.06], [-8.6, 0.56, 21.03], [-10.77, 7.0, 21.13], [-7.99, 2.23, 20.85], [-5.74, 5.45, 21.77], [-8.59, 3.79, 21.54], [-7.3, 8.77, 21.96], [-10.27, 0.57, 21.93], [-5.55, 5.6, 23.64], [-8.6, 3.65, 23.37], [-7.35, 8.61, 23.8], [-10.4, 0.7, 23.78], [-7.95, 6.96, 24.23], [-11.17, 2.28, 24.34], [-6.58, 6.03, 25.18], [-10.19, 3.83, 24.2], [-5.8, 0.11, 24.6], [-8.63, 0.65, 24.23], [-3.62, 6.69, 44.44], [-4.25, 4.38, 44.29], [-6.54, 4.38, 43.72], [-1.18, 6.69, 42.8], [-5.66, 6.68, 41.95], [-8.11, 6.68, 42.09], [-10.5, 4.39, 42.08], [-3.28, 4.39, 41.72], [-6.91, 4.38, 39.92], [-1.17, 6.69, 39.78], [-4.47, 6.69, 39.86], [-9.38, 6.68, 39.98], [-1.61, 4.39, 39.74], [-3.4, 4.4, 37.93], [-10.46, 4.36, 37.86], [-8.15, 6.68, 37.84], [-5.72, 6.7, 37.86], [-1.24, 6.69, 36.73], [-6.84, 4.38, 35.93], [-9.71, 6.69, 35.15], [-4.02, 6.69, 35.2], [-10.0, 4.38, 35.22], [-4.32, 4.38, 35.22], [-1.11, 4.38, 34.44], [-6.94, 6.68, 33.65], [-11.42, 6.69, 32.52], [-2.45, 6.67, 32.54], [-4.82, 4.37, 32.49], [-9.04, 4.4, 32.42], [-1.26, 4.38, 30.36], [-6.9, 6.69, 30.43], [-10.18, 6.68, 30.45], [-3.73, 6.62, 30.49], [-7.0, 4.41, 31.06], [-9.19, 4.26, 28.13], [-4.66, 4.36, 27.93], [-2.45, 6.89, 28.52], [-0.07, 6.52, 28.4], [-6.85, 6.64, 27.44], [-1.73, 3.18, 25.31], [-10.05, 6.74, 25.3], [-9.59, 4.37, 25.87], [-3.62, 2.09, 44.44], [-4.25, 8.98, 44.29], [-6.54, 8.99, 43.72], [-1.18, 2.08, 42.8], [-5.66, 2.08, 41.95], [-8.11, 2.08, 42.09], [-10.5, 8.99, 42.08], [-3.28, 8.99, 41.72], [-6.91, 8.99, 39.92], [-1.17, 2.08, 39.78], [-4.47, 2.08, 39.86], [-9.38, 2.07, 39.98], [-1.61, 8.99, 39.74], [-3.4, 9.01, 37.93], [-10.46, 8.97, 37.86], [-8.15, 2.07, 37.84], [-5.72, 2.09, 37.86], [-1.24, 2.08, 36.73], [-6.84, 8.99, 35.93], [-9.71, 2.08, 35.15], [-4.02, 2.08, 35.2], [-10.0, 8.99, 35.22], [-4.32, 8.99, 35.22], [-1.11, 8.99, 34.44], [-6.94, 2.08, 33.65], [-11.42, 2.09, 32.52], [-2.45, 2.07, 32.54], [-4.82, 8.97, 32.49], [-9.04, 9.0, 32.42], [-1.26, 9.01, 30.47], [-6.86, 2.07, 30.55], [-10.19, 2.11, 30.46], [-3.69, 2.07, 30.45], [-7.11, 8.96, 31.03], [-9.04, 9.03, 28.34], [-4.69, 8.85, 26.86], [-2.46, 2.05, 28.35], [-0.06, 2.08, 28.45], [-6.7, 1.99, 27.71], [-0.92, 8.97, 26.7], [-7.3, 2.48, 24.9], [-10.05, 8.74, 26.43]], "largest_force_eV_per_A": 0.037}, "notes_on_the_results": {"warnings": ["The joined cell has rearranged, moving an atom of Ga in SrGa₄O₇ by 2.0 Å and an atom of La in La₁₀Si₈O₃ by 2.6 Å, and another search could end elsewhere.", "The crystals have begun to react or mix, and the values include that. These atoms have lost at least half of their shortest bonds to their own crystal, and are bonded to the other: 1 Ga of SrGa₄O₇ (from O to Si) and 2 La of La₁₀Si₈O₃ (from O to O).", "In the joined cell, through much of the slab of La₁₀Si₈O₃, some distances between neighbours have changed by about 0.4 Å beyond any strain, so it may no longer have the structure that is named."]}, "run_times": ["structure search with the learned potential PET-MAD and D3 (228 atoms): 1,087 s on 16 vCPUs (Intel Xeon).", "r²SCAN+rVV10 potentials and edges of a bulk crystal in our DFT code (24 atoms): 7 s on 16 vCPUs (AMD EPYC).", "HSE06 band edges of a bulk crystal in our DFT code (24 atoms): 18 s on 60 vCPUs (AMD EPYC).", "r²SCAN+rVV10 relaxation of a slab in our DFT code, 2 runs (84 to 228 atoms): 1,245 to 6,369 s each on 16 vCPUs (Intel Xeon).", "r²SCAN+rVV10 single point of a slab in our DFT code (228 atoms): 3,228 s on 60 vCPUs (Intel Xeon).", "r²SCAN+rVV10 relaxation of a slab in our DFT code, 5 runs (84 to 228 atoms): 104 to 1,168 s each on 16 vCPUs (Intel Xeon).", "r²SCAN+rVV10 single point of a slab in our DFT code, 3 runs (84 to 144 atoms): 141 to 258 s each on 16 vCPUs (Intel Xeon).", "r²SCAN+rVV10 single point of a slab in our DFT code (84 atoms): 655 s on 16 vCPUs (Intel Xeon).", "r²SCAN+rVV10 single point of a slab in our DFT code, 2 runs (228 atoms): 420 to 518 s each on 60 vCPUs (Intel Xeon)."]}